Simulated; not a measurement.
{"formula": "Lu2PoO2", "space_group": "I4/mmm", "property": "band gap", "method": {"name": "HSE06, without phonons or spin–orbit coupling, but for the values that name the coupling", "program": "dft", "known_error": "In our tests on 27 semiconductors to which it gave under 1 eV, HSE06 missed the measured gap by 0.2 eV on average."}, "notes": ["HSE06's band edges were sought on its k-mesh, at points where the ground state's bands lie at or near their edges, and where its own levels pointed to a narrower gap. So a place that symmetry doesn't fix is usually taken from those bands, and is only rough.", "The change that spin–orbit coupling makes to the gap is from HSE06 made self-consistent with it.", "In our tests on 16 gaps under 4 eV, HSE06 with the coupling was 0.2 eV narrower than measured on average, and it can be 1 eV narrower in an ionic crystal.", "Coordinates of k are in the reciprocal axes of the conventional cell.", "The remaining notes are on the crystal's structure and ground state.", "Nearly all the compounds of Po from which the hull is built are copies of like elements' compounds, so a missing competing phase is likelier than usual."], "values": {"band_gap_eV": 0.8, "gap_type": "indirect", "valence_top_at": "near k = (0.47, 0, 0.07)", "conduction_bottom_at": "zone-boundary point k = (0.5, 0.5, 0)", "least_direct_gap_eV": 2.18, "least_direct_gap_at": "zone-boundary point k = (0, 0, 1)", "band_gap_with_spin_orbit_eV": 0.67, "least_direct_gap_with_spin_orbit_eV": 1.39}, "structure": {"cell": {"a": 3.887, "c": 12.398}, "sites": [["Lu", "4e", 0, 0, 0.3338], ["Po", "2a", 0, 0, 0], ["O", "4d", 0, 0.5, 0.25]], "relaxed_in": "r²SCAN", "starting_structure": "a guess, made by putting other elements into another crystal's structure, with its cell estimated from like compounds, by learned potentials and a fit to DFT's volumes"}, "ground_state": {"method": "r²SCAN", "program": "dft", "energy_above_hull_meV_per_atom": 0, "band_gap_eV": 0.64, "band_gap_with_spin_orbit_eV": 0.52, "magnetic_order": "none"}, "run_times": {"this_property": ["HSE06 single point with band energies, 2 runs (5 atoms): 6 s (75 k-points, bands at 3 k-points) and 47 s (147 k-points, bands at 5 k-points) on 16 vCPUs.", "HSE06+SOC single point with band energies (5 atoms, 75 k-points, bands at 3 k-points): 2.6 min on 16 vCPUs (Intel Xeon).", "Together these used 56 vCPU-minutes."]}}